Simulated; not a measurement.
{"material": "F-43m CdSe(110) on F-43m ZrCoBi(110)", "family": "junctions of semiconductors and insulators", "design": {"substrate": "ZrCoBi", "film": "CdSe F-43m", "fit": 1}, "method": "One abrupt interface between two stoichiometric slabs in vacuum, at 0 K, with the film strained to the substrate. Indices are on the axes of each space group's standard setting. Each crystal was relaxed beforehand in r²SCAN+rVV10 in VASP. The learned potential PET-MAD ranked its faces and endings, and with D3 chose the arrangement, and but for magnetic metals and some other magnets set the film's thinning and inner displacements and each slab's far face, which DFT holds as they are. r²SCAN+rVV10 in our DFT code (PAW, 480 eV, dipole correction) relaxed up to 6 Å on each side of the interface, and the same atoms of each slab alone, for up to three pairs of endings. The values are those of the pair with the highest work of separation less the cost of its two cuts, which is the potential's less what the bare slabs gain in DFT. Band edges are those of the unstrained bulk crystals in HSE06, plus any spin–orbit shift from r²SCAN in VASP, lined up by the atoms' potentials in each slab's middle, and followed to the interface along any field there.", "check_against_measurements": {"summary": "The valence offsets were compared with published measurements on 103 pairs, whatever face was measured, and the conduction offsets on 40, many of them derived from measured gaps. They were 0.91 and 0.93 eV off (root mean square). Half of the valence offsets were within 0.38 eV, but 19 missed by over 1 eV, and the worst by 3.9 eV. Sorted afterwards, those with a face that is said to be made neutral by a partly filled plane, or with a warning of a field, did no better than predicting no change, and those with a gap of over 6 eV were about 1.2 eV off. The work and the dipole are unchecked. About a fifth of the library was added after this comparison: most of its magnets, ordered alloys and semimetals, every crystal of over 24 atoms, and those with Pr, Nd or a noble gas.", "properties": {"valence offset": {"bar": "missed, with a mean error in a change of 0.92 eV, against a bar of 0.35 and 1.76 for predicting no change", "least_change_taken_as_resolved": "0.95 eV"}, "conduction offset": {"bar": "missed, with a mean error in a change of 0.70 eV, against a bar of 0.35 and 1.42 for predicting no change", "least_change_taken_as_resolved": "0.95 eV"}}}, "known_limit": "Our DFT code often warns that a k-mesh, which is shifted off Γ, lacks the crystal's symmetry. For 107 bulk crystals with that warning, the HSE06 gaps were within 0.1 eV of VASP's. Its effect on the slabs is untested.", "warnings": ["Nothing tests how far the two crystals would react in time, or whether this interface could be grown. Other faces, endings or oxygen contents can give very different values."], "caution": "Some of these results are doubtful; see the notes after them.", "substrate": {"formula": "ZrCoBi", "space_group": "F-43m", "lattice_lengths_A": [6.167, 6.167, 6.167], "face": "(110)", "cells_in_the_ending": 1, "outer_planes_before_relaxing": "ZrCoBi, ZrCoBi at 2.2 Å", "on_the_relaxed_bare_face": "each element's outermost atom lies at a depth of 0.0 Å for Bi, 0.4 Å for Zr and 0.5 Å for Co", "hse06_gap_eV": 1.3, "r2scan_rvv10_gap_without_spin_orbit_coupling_eV": 1.14, "spin_orbit_coupling_included": true, "bare_ionisation_energy_eV": 4.5, "bare_electron_affinity_eV": 3.2}, "film": {"formula": "CdSe", "space_group": "F-43m", "lattice_lengths_A": [6.111, 6.111, 6.111], "face": "(110)", "cells_in_the_ending": 1, "outer_planes_before_relaxing": "CdSe, CdSe at 2.2 Å", "on_the_relaxed_bare_face": "each element's outermost atom lies at a depth of 0.0 Å for Se and 0.7 Å for Cd", "note": "The lattice lengths are the unstrained crystal's, and the bare levels the strained film's.", "hse06_gap_eV": 1.39, "r2scan_rvv10_gap_without_spin_orbit_coupling_eV": 1.01, "spin_orbit_coupling_included": true, "bare_ionisation_energy_eV": 6.17, "bare_electron_affinity_eV": 4.78}, "fit": "1 cell of CdSe(110) on 1 of ZrCoBi(110), with [1-10] along [1-10], in 26.9 Å² and 55 atoms; the film is strained by +0.9% and +0.9% in the plane and −0.9% along its normal", "values": {"valence_offset_eV": -1.19, "conduction_offset_eV": -1.1, "work_of_separation_J_per_m2": 1.66, "shortest_distance_across_A": 2.4, "interface_dipole_eV": 0.48, "alignment": "staggered (type II), with the lower conduction edge in CdSe and the higher valence edge in ZrCoBi"}, "standard_errors": {"valence_offset_eV": 0.2, "conduction_offset_eV": 0.2, "interface_dipole_eV": 0.2}, "definitions": {"valence_offset_eV": "The film's valence edge less the substrate's.", "conduction_offset_eV": "The film's conduction edge less the substrate's.", "work_of_separation_J_per_m2": "The energy to part the interface into two relaxed slabs, with the film still strained.", "shortest_distance_across_A": "The shortest distance between an atom of the substrate and one of the film.", "interface_dipole_eV": "How far joining raises the film's levels against the substrate's, from where a common vacuum level puts them.", "standard_errors": "Rough allowances for tied endings, a field in a slab, charge in r²SCAN's bands or a semimetal's gap on the k-mesh. They aren't statistical, and leave out the method's own error."}, "search": ["the learned potential PET-MAD, with D3's dispersion, relaxed 32 placings, and has a work of separation of 1.67 J/m² for this one", "ZrCoBi ends, before relaxing and in one cell of its face, in ZrCoBi, ZrCoBi at 2.2 Å", "CdSe ends, before relaxing and in one cell of its face, in CdSe, CdSe at 2.2 Å"], "other_endings": [], "bonding": "shortest distance across 2.40 Å (Se–Co, the film's atom first); contacts within 1.17 times their covalent radii and 0.7 Å of both atoms' shortest: Se–Co 3.7 per nm² at 2.40 Å, Cd–Bi 3.7 per nm² at 2.87 Å, Se–Zr 7.4 per nm² at 2.94–2.96 Å, Cd–Zr 3.7 per nm² at 2.96 Å", "structure": {"cell_A": [[4.361, 0.0, 0.0], [0.0, 6.167, 0.0], [0.0, 0.0, 60.48]], "symbols": "Zr Co Bi Zr Co Bi Zr Co Bi Zr Co Bi Zr Co Bi Zr Co Bi Zr Co Bi Zr Co Bi Zr Co Bi Zr Co Bi Zr Co Bi Cd Se Cd Se Cd Se Cd Se Cd Se Cd Se Cd Se Cd Se Cd Se Cd Se Cd Se", "substrate_atoms": 33, "positions_from_the_learned_potential_A": [[4.36, 6.14, 7.73], [2.18, 4.61, 7.79], [4.36, 3.04, 7.35], [2.18, 3.11, 9.68], [4.36, 1.5, 9.73], [2.18, 0.03, 9.83], [0.0, 6.15, 11.96], [2.18, 4.62, 11.96], [4.36, 3.07, 11.91], [2.18, 3.08, 14.1], [0.0, 1.54, 14.1], [2.18, 0.0, 14.1], [0.0, 6.17, 16.28], [2.18, 4.63, 16.28], [0.0, 3.08, 16.28], [2.18, 3.08, 18.46], [0.0, 1.54, 18.46], [2.18, 0.0, 18.46], [0.0, 0.0, 20.64], [2.18, 4.63, 20.64], [0.0, 3.08, 20.64], [2.18, 3.08, 22.83], [0.0, 1.54, 22.83], [2.18, 0.0, 22.83], [0.0, 6.15, 24.98], [2.18, 4.62, 24.97], [4.36, 3.07, 25.01], [2.18, 3.1, 27.2], [0.0, 1.51, 27.19], [2.18, 0.02, 27.11], [0.0, 6.11, 29.32], [2.18, 4.66, 29.22], [0.0, 3.07, 29.35], [4.34, 1.0, 52.41], [2.16, 5.96, 53.13], [2.16, 4.54, 50.93], [4.33, 3.02, 50.78], [4.33, 1.44, 48.63], [2.15, 6.08, 48.71], [2.15, 4.55, 46.54], [4.33, 3.04, 46.54], [4.33, 1.47, 44.4], [2.15, 6.12, 44.4], [2.15, 4.55, 42.26], [4.33, 3.04, 42.26], [4.33, 1.47, 40.12], [2.15, 6.12, 40.12], [2.15, 4.55, 37.98], [4.33, 3.04, 37.98], [4.33, 1.38, 35.98], [2.15, 6.07, 35.76], [2.15, 4.56, 33.58], [4.33, 3.06, 33.86], [4.31, 1.59, 31.8], [2.16, 5.92, 31.28]], "relaxed_positions_A": [[4.36, 6.14, 7.73], [2.18, 4.61, 7.79], [4.36, 3.04, 7.35], [2.18, 3.11, 9.68], [4.36, 1.5, 9.73], [2.18, 0.03, 9.83], [0.0, 6.15, 11.96], [2.18, 4.62, 11.96], [4.36, 3.07, 11.91], [2.18, 3.08, 14.1], [0.0, 1.54, 14.1], [2.18, 0.0, 14.1], [0.0, 6.17, 16.28], [2.18, 4.63, 16.28], [0.0, 3.08, 16.28], [2.18, 3.08, 18.46], [0.0, 1.54, 18.46], [2.18, 0.0, 18.46], [0.0, 0.0, 20.64], [2.18, 4.63, 20.64], [0.0, 3.08, 20.64], [2.18, 3.08, 22.83], [0.0, 1.54, 22.83], [2.18, 0.0, 22.83], [-0.0, 6.16, 24.99], [2.18, 4.63, 24.99], [4.36, 3.08, 25.01], [2.18, 3.1, 27.2], [-0.0, 1.53, 27.21], [2.18, 0.03, 27.15], [-0.0, 6.14, 29.34], [2.18, 4.68, 29.25], [-0.0, 3.11, 29.38], [4.34, 0.98, 52.48], [2.16, 5.95, 53.19], [2.16, 4.53, 50.99], [4.34, 3.01, 50.84], [4.34, 1.42, 48.7], [2.15, 6.07, 48.78], [2.15, 4.54, 46.61], [4.33, 3.02, 46.61], [4.33, 1.46, 44.47], [2.15, 6.11, 44.47], [2.15, 4.54, 42.33], [4.33, 3.02, 42.33], [4.33, 1.46, 40.19], [2.15, 6.11, 40.19], [2.15, 4.54, 38.05], [4.33, 3.02, 38.04], [4.33, 1.38, 35.99], [2.15, 6.06, 35.85], [2.16, 4.56, 33.62], [4.34, 3.05, 33.92], [4.33, 1.59, 31.82], [2.17, 5.89, 31.31]], "largest_force_eV_per_A": 0.016}, "notes_on_the_results": {"warnings": ["Alone, the slab of ZrCoBi has states deep in its gap, as a face that isn't fully reconstructed does. Its bare levels, the dipole and the work may therefore be far from a real surface's, and so may the line-up where the crystals hardly bond.", "In r²SCAN's narrower gaps the two crystals' bands overlap, so charge that passes between them may make the offsets too small."]}, "run_times": ["structure search with the learned potential PET-MAD and D3 (55 atoms): 85 s on 16 vCPUs (AMD EPYC).", "r²SCAN+rVV10 potentials and edges of a bulk crystal in our DFT code, 2 runs (2 to 3 atoms): 6 s each on 16 vCPUs (AMD EPYC, Intel Xeon).", "HSE06 band edges of a bulk crystal in our DFT code, 2 runs (2 to 3 atoms): 11 to 12 s each on 16 vCPUs (Intel Xeon).", "r²SCAN+rVV10 relaxation of a slab in our DFT code, 3 runs (22 to 55 atoms): 54 to 558 s each on 16 vCPUs (Intel Xeon).", "r²SCAN+rVV10 single point of a slab in our DFT code, 3 runs (22 to 55 atoms): 28 to 251 s each on 16 vCPUs (Intel Xeon)."]}